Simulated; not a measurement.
{"subject": "a clean grain boundary", "material": "NiSi (MnP type)", "boundary": "(121) twin boundary", "method": "Plane-wave PAW DFT in our DFT code, at 0 K, without vibrations or spin–orbit coupling. The cell is a periodic bicrystal of 128 atoms, with two equivalent boundaries about 12 Å apart. r²SCAN relaxed its atoms (to 0.01 eV/Å, from a shaken start in place of the program's test for saddles) and its third vector, with the other two held at r²SCAN's bulk lattice. The boundary's energy is the bicrystal's excess over the perfect crystal, on the same k-points in the plane. The work of separation is the energy to part one boundary into two faces in the same repeat, so it has no plastic work and no larger reconstruction. The faces are as the cut leaves them, and may keep part of the boundary. They may also be rough, or rebuild within that repeat as they relax. r²SCAN relaxed the faces on a coarser mesh, and their energy is on the bicrystal's. The values in PBEsol and RPBE are single points on r²SCAN's structures, scaled evenly to each method's own bulk volume. The bicrystal's mesh has 56 k-points, a Gaussian smearing of 0.15 eV is extrapolated to none, and the smooth cutoff's middle is 480 eV in r²SCAN, 450 eV in PBEsol and 450 eV in RPBE. The search for lower electronic states was on for these energies.", "search": "Potentials only proposed the structures. 4,065 trials, many with annealing, varied the grains' slide and the boundary's number of atoms, in one coincidence cell alone, at the crystal's own composition. Most ran on the learned potential NEP89, and the learned potential PET-MAD ranked the best. The first two searches, which were independent, did not end on the same energy. r²SCAN relaxed 3 candidates, and this is the lowest that ended soundly, or the simplest within 0.003 J/m² plus 0.7% of it. The cut is the weakest that the potential found in 427 trials. It tried flat and wavy cuts, and others from annealing which side each atom goes to, on a fitted count of broken bonds.", "lab_check": "Our energies of conducting compounds' boundaries have no lab check, as we found no usable measurement.", "our_tests": "These are of samples from all our crystals. Of 62 boundaries searched again, about three times as long and from other seeds, 4 fell by 3 to 5% in energy and no other by over 1%. In 30, grains 1.7 times as thick changed the energy by 1.3% on average (at most 6.5%), and the excess volume by 0.03 Å (10% of its mean). Relaxing 13 again, with no symmetry and the program's own tolerances and test for saddles, left 12 within 0.5%, while one grain of the other transformed. On six, VASP's r²SCAN was within 3% of our DFT code's in the work of separation, and in the energy within 4%, or 0.003 J/m² for a twin of 0.02.", "doubts": ["Its work of separation is an upper bound, as a larger repeat or a further search may find a weaker cut."], "geometry": {"relation": "The upper grain is the lower one turned by 180° about the boundary's normal.", "disorientation_deg": 48, "lower_grain's_directions": {"x": "[10-1]"}, "r²SCAN_lattice_constants_A": [5.111, 3.345, 5.569], "space_group": "Pnma", "in_series": ["twins by 180° about the boundary's normal"]}, "boundary_energy_J_m2": {"r²SCAN": 1.051, "PBEsol": 1.003, "RPBE": 0.898}, "work_of_separation_J_m2": {"r²SCAN": 2.9, "PBEsol": 3.18, "RPBE": 2.32}, "agreement": "The methods agree on the sign of the boundary's energy, and span 15% of r²SCAN's value. The methods agree on the sign of the work of separation, and span 30% of r²SCAN's value.", "r²SCAN_plain_faces": {"about": "r²SCAN relaxed the perfect crystal's slab, 14 Å thick or more and in its smallest repeat, at the flat cut on this plane that the potential found weakest. Where the grains' planes differ, it's the mean of their two slabs. The work to those faces is the work of that cleaving less the boundary's energy.", "work_of_cleaving_the_perfect_crystal_J_m2": 4.02, "work_of_separation_to_those_faces_J_m2": 2.97}, "r²SCAN_form": {"about": "A bond joins unlike atoms within 2.94 Å, so any between like atoms go uncounted. An atom is disturbed if its nearest shells, of twelve or more atoms, lie, as a root mean square, over a tenth of the shortest bond from their places in either grain. A hole's radius is the distance from its middle to the nearest nucleus. Counts are for one boundary.", "excess_volume_A3_per_A2": 0.01, "repeat_in_coincidence_cells": 1, "repeat's_area_A2": 62.3, "the_boundary's_plane_is": "no mirror or glide plane", "disturbed_atoms_per_nm2": 49.8, "net_bonds_missing_per_nm2": 4.8, "bonds_cut_in_separation_per_nm2": 32.1, "shortest_distances_A": {"bicrystal": {"Ni–Ni": 2.41, "Ni–Si": 2.21, "Si–Si": 2.36}, "bulk": {"Ni–Ni": 2.64, "Ni–Si": 2.26, "Si–Si": 2.65}}, "roomiest_hole's_radius_A": {"bicrystal": 2.08, "bulk": 1.93}}, "r²SCAN_sites": {"about": "The 12 most disturbed of the boundary's unlike sites, and then the bulk's.", "columns": ["element", "height_over_the_boundary_A", "in_each_repeat", "bonds", "shortest_bond_A", "mean_bond_A", "voronoi_volume_A3", "bader_charge_e"], "rows": [["Ni", 0.76, 1, 6, 2.23, 2.36, 11.0, -0.46], ["Si", -1.35, 1, 6, 2.21, 2.4, 13.0, 0.53], ["Ni", -0.24, 1, 6, 2.24, 2.36, 11.1, -0.53], ["Ni", -0.83, 1, 7, 2.33, 2.42, 11.8, -0.43], ["Ni", -0.89, 1, 5, 2.26, 2.34, 12.0, -0.38], ["Ni", -0.42, 1, 5, 2.3, 2.36, 12.4, -0.36], ["Si", 0.38, 1, 5, 2.29, 2.36, 12.6, 0.35], ["Ni", 1.4, 1, 5, 2.23, 2.27, 11.1, -0.69], ["Si", 0.08, 1, 6, 2.27, 2.35, 12.6, 0.49], ["Si", -0.24, 1, 5, 2.23, 2.28, 12.2, 0.52], ["Si", -1.82, 1, 5, 2.25, 2.33, 12.2, 0.39], ["Si", -1.09, 1, 5, 2.27, 2.33, 12.2, 0.44], ["Ni", "bulk", null, 6, 2.26, 2.34, 11.5, -0.53], ["Si", "bulk", null, 6, 2.26, 2.34, 12.3, 0.53]]}, "r²SCAN_other_forms": [{"repeat_in_coincidence_cells": 1, "boundary_energy_J_m2": 1.055, "excess_volume_A3_per_A2": 0.06}, {"repeat_in_coincidence_cells": 1, "boundary_energy_J_m2": 1.091, "excess_volume_A3_per_A2": -0.02}], "r²SCAN_structure": {"about": "The relaxed bicrystal, in Cartesian Å. One boundary lies at z = 12.24, and the other at about 0.", "cell": [[7.559, 0.0, 0.0], [0.647, 8.24, 0.0], [0.0, 0.0, 24.473]], "atoms": ["Si 0.14 1.35 0.08", "Si 6.62 5.27 0.38", "Si 2.15 4.75 0.55", "Ni 4.11 2.47 0.76", "Ni 4.43 4.86 0.91", "Ni 6.57 3.12 1.22", "Ni 6.96 7.33 1.40", "Si 1.63 7.16 1.41", "Si 4.67 6.98 1.58", "Si 2.39 1.64 1.99", "Si 5.54 1.11 2.04", "Ni 0.56 5.15 2.17", "Ni 0.25 0.97 2.34", "Ni 2.75 3.83 2.69", "Si 5.02 3.63 2.82", "Ni 3.11 7.90 3.03", "Si 0.53 3.09 3.09", "Si 6.61 6.50 3.45", "Ni 4.39 5.73 3.64", "Ni 4.01 1.65 3.69", "Si 2.10 5.92 3.69", "Ni 6.59 4.44 4.33", "Ni 6.19 0.39 4.33", "Si 0.85 0.14 4.52", "Si 4.69 7.81 4.66", "Si 2.48 3.04 4.89", "Si 5.54 2.50 5.18", "Ni 0.24 2.29 5.26", "Ni 8.06 6.45 5.31", "Ni 2.75 5.14 5.80", "Ni 2.48 0.96 5.88", "Si 4.99 4.99 5.89", "Si 0.54 4.38 6.15", "Si 6.55 7.85 6.50", "Ni 3.97 3.02 6.78", "Si 2.11 7.22 6.79", "Ni 4.36 7.08 6.81", "Ni 6.19 1.70 7.37", "Ni 6.58 5.77 7.39", "Si 0.87 1.45 7.42", "Si 3.99 0.94 7.77", "Si 2.40 4.42 7.94", "Si 5.57 3.84 8.20", "Ni 7.80 3.59 8.28", "Ni 8.07 7.75 8.36", "Ni 2.43 2.31 8.86", "Si 4.97 6.38 8.94", "Ni 2.70 6.49 9.00", "Si 0.53 5.64 9.29", "Si 5.90 0.93 9.58", "Ni 3.92 4.38 9.64", "Si 1.46 0.34 9.81", "Ni 3.72 0.27 9.98", "Ni 6.12 3.05 10.36", "Ni 6.59 7.02 10.42", "Si 0.78 2.68 10.42", "Si 3.49 2.61 10.89", "Si 5.43 5.16 11.14", "Si 2.51 5.39 11.19", "Ni 7.40 0.71 11.35", "Ni 7.74 4.74 11.41", "Ni 2.70 7.60 11.82", "Si 4.99 7.54 11.99", "Ni 5.06 1.46 11.99", "Si 8.06 6.89 12.31", "Si 1.59 2.97 12.62", "Si 6.06 3.49 12.78", "Ni 4.09 5.77 12.99", "Ni 3.78 3.38 13.14", "Ni 1.63 5.12 13.46", "Ni 1.25 0.91 13.63", "Si 6.58 1.08 13.64", "Si 3.54 1.26 13.81", "Si 5.82 6.60 14.23", "Si 2.67 7.13 14.27", "Ni 7.65 3.09 14.40", "Ni 7.95 7.27 14.58", "Ni 5.46 4.41 14.93", "Si 3.18 4.61 15.05", "Ni 5.09 0.34 15.27", "Si 7.67 5.15 15.33", "Si 1.59 1.74 15.69", "Ni 3.81 2.51 15.88", "Ni 4.20 6.59 15.93", "Si 6.10 2.32 15.93", "Ni 1.62 3.80 16.56", "Ni 2.02 7.85 16.57", "Si 7.36 8.10 16.76", "Si 3.51 0.43 16.90", "Si 5.72 5.20 17.13", "Si 2.67 5.74 17.42", "Ni 7.96 5.95 17.50", "Ni 0.15 1.79 17.55", "Ni 5.46 3.10 18.04", "Ni 5.72 7.28 18.11", "Si 3.22 3.25 18.12", "Si 7.67 3.87 18.39", "Si 1.65 0.39 18.73", "Ni 4.24 5.22 19.02", "Si 6.09 1.02 19.03", "Ni 3.85 1.16 19.05", "Ni 2.02 6.54 19.61", "Ni 1.62 2.47 19.62", "Si 7.34 6.79 19.66", "Si 4.21 7.30 20.00", "Si 5.81 3.82 20.17", "Si 2.64 4.40 20.44", "Ni 0.41 4.65 20.52", "Ni 0.13 0.49 20.59", "Ni 5.78 5.93 21.10", "Si 3.24 1.86 21.17", "Ni 5.51 1.75 21.23", "Si 7.67 2.60 21.53", "Si 2.30 7.31 21.82", "Ni 4.29 3.86 21.87", "Si 6.75 7.90 22.05", "Ni 4.49 7.97 22.22", "Ni 2.08 5.19 22.60", "Ni 1.62 1.22 22.65", "Si 7.42 5.56 22.66", "Si 4.72 5.63 23.13", "Si 2.78 3.08 23.38", "Si 5.70 2.85 23.43", "Ni 0.80 7.53 23.58", "Ni 0.47 3.50 23.64", "Ni 5.50 0.64 24.05", "Si 3.21 0.70 24.23", "Ni 3.14 6.78 24.23"]}, "run_times": ["search for the boundary's low forms, on the learned potential NEP89 (in LAMMPS) and the learned potential PET-MAD, 4 runs: 1,462 to 1,953 s each on 16 vCPUs (AMD EPYC).", "r²SCAN relaxation of the bulk, in our DFT code (8 atoms): 140 s on 16 vCPUs (AMD EPYC).", "r²SCAN relaxation of one form of the boundary, with single points of it and of the perfect crystal, in our DFT code, 2 runs (128 atoms): 581 to 683 s each on 16 vCPUs (AMD EPYC, Intel Xeon).", "r²SCAN relaxation of one form of the boundary, with single points of it and of the perfect crystal, in our DFT code (132 atoms): 297 s on 32 vCPUs (AMD EPYC).", "r²SCAN single points of the bicrystal and the perfect crystal, in our DFT code, 3 runs (128 to 132 atoms): 543 to 897 s each on 32 vCPUs (AMD EPYC, Intel Xeon).", "search for the weakest cut, on the learned potential PET-MAD (128 atoms): 196 s on 16 vCPUs (AMD EPYC).", "r²SCAN relaxation and single point of the cleaved cell, in our DFT code, 2 runs (128 atoms): 611 to 1,478 s each on 32 vCPUs (AMD EPYC, Intel Xeon).", "search for the weakest cut, by annealing on broken bonds and then on the learned potential PET-MAD (128 atoms): 387 s on 16 vCPUs (AMD EPYC).", "r²SCAN relaxation and single point of the cleaved cell, in our DFT code, 2 runs (80 to 128 atoms): 37 to 55 s each on one H100.", "PBEsol relaxation of the bulk, in our DFT code (8 atoms): 64 s on 16 vCPUs (AMD EPYC).", "PBEsol single points of the bicrystal and the perfect crystal, in our DFT code (128 atoms): 1,276 s on 16 vCPUs (AMD EPYC).", "PBEsol single point of the cleaved cell, in our DFT code (128 atoms): 23 s on one H100.", "RPBE relaxation of the bulk, in our DFT code (8 atoms): 64 s on 16 vCPUs (AMD EPYC).", "RPBE single points of the bicrystal and the perfect crystal, in our DFT code (128 atoms): 779 s on 16 vCPUs (AMD EPYC).", "RPBE single point of the cleaved cell, in our DFT code (128 atoms): 26 s on one H100.", "search for the perfect crystal's weakest flat cut, on the learned potential PET-MAD (80 atoms): 56 s on 8 vCPUs (AMD EPYC)."]}